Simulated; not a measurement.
{"formula": "Pd3Cu2Zn", "space_group": "P-3m1", "property": "plasma frequency and Fermi velocity", "method": {"name": "r²SCAN", "program": "The DFT code and BoltzTraP2 26.3.1", "known_error": "In our tests on 28 metals, its plasma frequencies missed the measured ones by 13% in the median and were mostly too high, most of all in the magnets Fe and FeSn, at 1.7 and 2.6 times the measured."}, "notes": ["BoltzTraP2 interpolated the bands from 2164 irreducible k-points. The sums over the Fermi surface are at 300 K, without spin–orbit coupling. The plasma frequency is Drude's, unscreened. All electrons are taken to have one mean free path λ, which isn't calculated. Correlations that make electrons heavier are left out."], "caution": "The crystal's structure or ground state is in some doubt; see the notes after the results.", "structure": {"cell": {"a": 4.233, "c": 5.184}, "sites": [["Pd", "1a", 0, 0, 0], ["Pd", "2d", "1/3", "2/3", 0.3362], ["Cu", "2d", "1/3", "2/3", 0.8399], ["Zn", "1b", 0, 0, 0.5]], "relaxed_in": "r²SCAN", "starting_structure": "a guess, made by putting other elements into another crystal's structure, and relaxing or resizing it with learned potentials"}, "values": {"plasma_frequency_eV": 5.48, "rms_fermi_velocity_1e5_m_per_s": 8.78, "resistivity_times_mean_free_path_1e-16_ohm_m2": 14.7, "lowest_plasma_frequency_eV": 5.42, "highest_plasma_frequency_eV": 5.62, "resistivity_times_mean_free_path_along_best_axis_1e-16_ohm_m2": 14.4, "resistivity_times_mean_free_path_along_worst_axis_1e-16_ohm_m2": 14.9}, "ground_state": {"method": "r²SCAN", "program": "dft", "energy_above_hull_meV_per_atom": 0, "magnetic_order": "none"}, "notes_on_the_results": {"notes": ["The plasma frequency is 5.42 eV in the ab plane and 5.62 along c, with a root mean square of 5.48. On their own k-mesh, these sums have 0.20 states per eV and atom at the Fermi level.", "The resistivity times λ is 14.9 × 10⁻¹⁶ Ω m² in the ab plane and 14.4 along c, with a harmonic mean of 14.7.", "The remaining notes are on the crystal's structure and ground state.", "Learned potentials relaxed some other structures of this formula and put them higher, and DFT didn't calculate them, so one may still be lower."]}, "run_times": {"this_property": ["r²SCAN single point with band energies, 5 runs (6 atoms, 486 k-points): from 14 s (bands at 101 k-points) to 23 s (bands at 320 k-points) on 4 vCPUs (AMD EPYC), summing to 88 s.", "r²SCAN single point with band energies, 3 runs (6 atoms, 486 k-points): from 10 s (bands at 724 k-points) to 23 s (bands at 1,082 k-points) on 16 vCPUs (AMD EPYC), summing to 46 s.", "BoltzTraP2, band interpolation and Boltzmann transport, 4 runs (6 atoms, 4 bands): from 9 s (306 irreducible k-points) to 39 s (2,164 irreducible k-points) on 4 vCPUs (AMD EPYC), summing to 69 s.", "Together these used 23 vCPU-minutes."]}}